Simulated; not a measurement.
{"material": "F-43m AlAs(110) on P6₃/mmc MoS₂(0001)", "family": "junctions of semiconductors and insulators", "design": {"substrate": "MoS2", "film": "AlAs", "fit": 1}, "method": "One abrupt interface between two stoichiometric slabs in vacuum, at 0 K, with the film strained to the substrate. Indices are on the axes of each space group's standard setting. Each crystal was relaxed beforehand in r²SCAN+rVV10 in VASP. The learned potential PET-MAD ranked its faces and endings, and with D3 chose the arrangement, and but for magnetic metals and some other magnets set the film's thinning and inner displacements and each slab's far face, which DFT holds as they are. r²SCAN+rVV10 in our DFT code (PAW, 480 eV, dipole correction) relaxed up to 6 Å on each side of the interface, and the same atoms of each slab alone, for up to three pairs of endings. The values are those of the pair with the highest work of separation less the cost of its two cuts, which is the potential's less what the bare slabs gain in DFT. Band edges are those of the unstrained bulk crystals in HSE06, plus any spin–orbit shift from r²SCAN in VASP, lined up by the atoms' potentials in each slab's middle, and followed to the interface along any field there.", "check_against_measurements": {"summary": "The valence offsets were compared with published measurements on 103 pairs, whatever face was measured, and the conduction offsets on 40, many of them derived from measured gaps. They were 0.91 and 0.93 eV off (root mean square). Half of the valence offsets were within 0.38 eV, but 19 missed by over 1 eV, and the worst by 3.9 eV. Sorted afterwards, those with a face that is said to be made neutral by a partly filled plane, or with a warning of a field, did no better than predicting no change, and those with a gap of over 6 eV were about 1.2 eV off. The work and the dipole are unchecked. About a fifth of the library was added after this comparison: most of its magnets, ordered alloys and semimetals, every crystal of over 24 atoms, and those with Pr, Nd or a noble gas.", "properties": {"valence offset": {"bar": "missed, with a mean error in a change of 0.92 eV, against a bar of 0.35 and 1.76 for predicting no change", "least_change_taken_as_resolved": "0.95 eV"}, "conduction offset": {"bar": "missed, with a mean error in a change of 0.70 eV, against a bar of 0.35 and 1.42 for predicting no change", "least_change_taken_as_resolved": "0.95 eV"}}}, "known_limit": "Our DFT code often warns that a k-mesh, which is shifted off Γ, lacks the crystal's symmetry. For 107 bulk crystals with that warning, the HSE06 gaps were within 0.1 eV of VASP's. Its effect on the slabs is untested.", "warnings": ["Nothing tests how far the two crystals would react in time, or whether this interface could be grown. Other faces, endings or oxygen contents can give very different values."], "substrate": {"formula": "MoS2", "space_group": "P6_3/mmc", "lattice_lengths_A": [3.175, 3.175, 12.402], "face": "(0001)", "cells_in_the_ending": 1, "outer_planes_before_relaxing": "S, Mo at 1.6 Å", "on_the_relaxed_bare_face": "each element's outermost atom lies at a depth of 0.0 Å for S and 1.6 Å for Mo", "hse06_gap_eV": 1.45, "r2scan_rvv10_gap_without_spin_orbit_coupling_eV": 1.01, "spin_orbit_coupling_included": true, "bare_ionisation_energy_eV": 5.73, "bare_electron_affinity_eV": 4.29}, "film": {"formula": "AlAs", "space_group": "F-43m", "lattice_lengths_A": [5.667, 5.667, 5.667], "face": "(110)", "cells_in_the_ending": 1, "outer_planes_before_relaxing": "AlAs, AlAs at 2.0 Å", "on_the_relaxed_bare_face": "each element's outermost atom lies at a depth of 0.0 Å for As and 0.7 Å for Al", "note": "The lattice lengths are the unstrained crystal's, and the bare levels the strained film's.", "hse06_gap_eV": 1.98, "r2scan_rvv10_gap_without_spin_orbit_coupling_eV": 1.76, "spin_orbit_coupling_included": true, "bare_ionisation_energy_eV": 5.67, "bare_electron_affinity_eV": 3.69}, "fit": "4 cells of AlAs(110) on 10 of MoS₂(0001), with [001] along [1-100], in 87.3 Å² and 192 atoms; the film is strained by −1.0% and −3.0% in the plane and +1.5% along its normal", "values": {"valence_offset_eV": -0.05, "conduction_offset_eV": 0.49, "work_of_separation_J_per_m2": 0.25, "shortest_distance_across_A": 3.44, "interface_dipole_eV": -0.11, "alignment": "between types I and II, as the two valence edges are nearly level"}, "standard_errors": {}, "definitions": {"valence_offset_eV": "The film's valence edge less the substrate's.", "conduction_offset_eV": "The film's conduction edge less the substrate's.", "work_of_separation_J_per_m2": "The energy to part the interface into two relaxed slabs, with the film still strained.", "shortest_distance_across_A": "The shortest distance between an atom of the substrate and one of the film.", "interface_dipole_eV": "How far joining raises the film's levels against the substrate's, from where a common vacuum level puts them."}, "search": ["the learned potential PET-MAD, with D3's dispersion, relaxed 32 placings, and has a work of separation of 0.26 J/m² for this one", "MoS₂ ends, before relaxing and in one cell of its face, in S, Mo at 1.6 Å", "AlAs ends, before relaxing and in one cell of its face, in AlAs, AlAs at 2.0 Å"], "other_endings": [], "bonding": "shortest distance across 3.44 Å (As–S, the film's atom first); contacts within 1.17 times their covalent radii and 0.7 Å of both atoms' shortest: none", "structure": {"cell_A": [[0.0, 5.499, 0.0], [-15.874, 0.0, 0.0], [0.0, 0.0, 56.0]], "symbols": "S Mo S S Mo S S Mo S S Mo S S Mo S S Mo S S Mo S S Mo S S Mo S S Mo S S Mo S S Mo S S Mo S S Mo S S Mo S S Mo S S Mo S S Mo S S Mo S S Mo S S Mo S S Mo S S Mo S S Mo S S Mo S S Mo S S Mo S S Mo S S Mo S S Mo S S Mo S S Mo S S Mo S S Mo S S Mo S S Mo S S Mo S S Mo S S Mo S S Mo S Al As Al As Al As Al As Al As Al As Al As Al As Al As Al As Al As Al As Al As Al As Al As Al As Al As Al As Al As Al As Al As Al As Al As Al As Al As Al As Al As Al As Al As Al As Al As Al As Al As Al As Al As Al As", "substrate_atoms": 120, "positions_from_the_learned_potential_A": [[-11.11, 0.92, 7.24], [-12.7, 1.83, 8.8], [-11.11, 0.92, 10.36], [-12.7, 1.83, 13.41], [-11.11, 0.92, 14.96], [-12.7, 1.83, 16.52], [-11.11, 0.92, 19.61], [-12.7, 1.83, 21.16], [-11.11, 0.92, 22.72], [-12.7, 1.83, 25.75], [-11.11, 0.92, 27.31], [-12.71, 1.82, 28.86], [-12.7, 3.67, 7.24], [-14.29, 4.58, 8.8], [-12.7, 3.67, 10.36], [-14.29, 4.58, 13.41], [-12.7, 3.67, 14.96], [-14.29, 4.58, 16.52], [-12.7, 3.67, 19.61], [-14.29, 4.58, 21.16], [-12.7, 3.67, 22.72], [-14.28, 4.57, 25.75], [-12.7, 3.66, 27.31], [-14.28, 4.58, 28.87], [-7.94, 0.92, 7.24], [-9.53, 1.83, 8.8], [-7.94, 0.92, 10.36], [-9.52, 1.83, 13.41], [-7.94, 0.92, 14.96], [-9.52, 1.83, 16.52], [-7.94, 0.92, 19.61], [-9.52, 1.83, 21.16], [-7.94, 0.92, 22.72], [-9.52, 1.84, 25.75], [-7.94, 0.93, 27.31], [-9.53, 1.84, 28.87], [-9.53, 3.67, 7.24], [-11.11, 4.58, 8.8], [-9.53, 3.67, 10.36], [-11.11, 4.58, 13.41], [-9.52, 3.67, 14.96], [-11.11, 4.58, 16.52], [-9.52, 3.67, 19.61], [-11.11, 4.58, 21.16], [-9.52, 3.67, 22.72], [-11.11, 4.58, 25.75], [-9.52, 3.67, 27.31], [-11.1, 4.59, 28.86], [-4.76, 0.92, 7.24], [-6.35, 1.83, 8.8], [-4.76, 0.92, 10.36], [-6.35, 1.83, 13.41], [-4.76, 0.92, 14.96], [-6.35, 1.83, 16.52], [-4.76, 0.92, 19.61], [-6.35, 1.83, 21.16], [-4.76, 0.92, 22.72], [-6.35, 1.84, 25.75], [-4.76, 0.92, 27.31], [-6.35, 1.84, 28.87], [-6.35, 3.67, 7.24], [-7.94, 4.58, 8.8], [-6.35, 3.67, 10.36], [-7.94, 4.58, 13.41], [-6.35, 3.67, 14.96], [-7.94, 4.58, 16.52], [-6.35, 3.67, 19.61], [-7.94, 4.58, 21.16], [-6.35, 3.67, 22.72], [-7.94, 4.59, 25.75], [-6.35, 3.67, 27.31], [-7.94, 4.6, 28.86], [-1.59, 0.92, 7.24], [-3.18, 1.83, 8.8], [-1.59, 0.92, 10.36], [-3.17, 1.83, 13.41], [-1.59, 0.92, 14.96], [-3.17, 1.83, 16.52], [-1.59, 0.92, 19.61], [-3.17, 1.83, 21.16], [-1.59, 0.92, 22.72], [-3.18, 1.83, 25.75], [-1.59, 0.91, 27.3], [-3.16, 1.82, 28.86], [-3.18, 3.67, 7.24], [-4.76, 4.58, 8.8], [-3.18, 3.67, 10.36], [-4.76, 4.58, 13.41], [-3.17, 3.67, 14.96], [-4.76, 4.58, 16.52], [-3.17, 3.67, 19.61], [-4.76, 4.58, 21.16], [-3.17, 3.67, 22.72], [-4.76, 4.58, 25.75], [-3.18, 3.66, 27.31], [-4.77, 4.59, 28.86], [-14.29, 0.92, 7.24], [-0.0, 1.83, 8.8], [-14.29, 0.92, 10.36], [-0.0, 1.83, 13.41], [-14.29, 0.92, 14.96], [-0.0, 1.83, 16.52], [-14.29, 0.92, 19.61], [-0.0, 1.83, 21.16], [-14.29, 0.92, 22.72], [-15.87, 1.83, 25.75], [-14.29, 0.91, 27.3], [-15.87, 1.82, 28.85], [-0.0, 3.67, 7.24], [-1.59, 4.58, 8.8], [-0.0, 3.67, 10.36], [-1.59, 4.58, 13.41], [-0.0, 3.67, 14.96], [-1.59, 4.58, 16.52], [-0.0, 3.67, 19.61], [-1.59, 4.58, 21.16], [-0.0, 3.67, 22.72], [-1.59, 4.57, 25.75], [-15.87, 3.66, 27.31], [-1.59, 4.58, 28.87], [-6.0, 4.43, 48.06], [-7.98, 3.28, 48.76], [-7.98, 2.14, 46.58], [-6.0, 0.73, 46.45], [-5.99, 4.85, 44.43], [-7.98, 3.45, 44.48], [-7.98, 2.12, 42.42], [-5.99, 0.73, 42.42], [-5.99, 4.87, 40.39], [-7.98, 3.48, 40.39], [-7.98, 2.12, 38.36], [-5.99, 0.73, 38.36], [-5.99, 4.86, 36.35], [-7.98, 3.46, 36.31], [-7.98, 2.14, 34.21], [-6.0, 0.73, 34.32], [-6.0, 4.45, 32.7], [-7.98, 3.27, 32.04], [-9.97, 4.43, 48.06], [-11.95, 3.28, 48.76], [-11.95, 2.14, 46.58], [-9.96, 0.73, 46.45], [-9.96, 4.85, 44.43], [-11.95, 3.45, 44.48], [-11.95, 2.12, 42.42], [-9.96, 0.73, 42.42], [-9.96, 4.87, 40.39], [-11.95, 3.48, 40.39], [-11.95, 2.12, 38.36], [-9.96, 0.73, 38.36], [-9.96, 4.86, 36.35], [-11.95, 3.45, 36.31], [-11.94, 2.14, 34.21], [-9.96, 0.73, 34.32], [-9.96, 4.45, 32.7], [-11.94, 3.28, 32.04], [-13.93, 4.43, 48.06], [-0.05, 3.28, 48.76], [-0.04, 2.14, 46.58], [-13.93, 0.73, 46.45], [-13.93, 4.85, 44.43], [-0.04, 3.45, 44.48], [-0.04, 2.12, 42.42], [-13.93, 0.73, 42.42], [-13.93, 4.87, 40.39], [-0.04, 3.48, 40.39], [-0.04, 2.12, 38.36], [-13.93, 0.73, 38.36], [-13.93, 4.86, 36.35], [-0.04, 3.45, 36.31], [-0.04, 2.15, 34.2], [-13.93, 0.74, 34.32], [-13.93, 4.46, 32.69], [-0.04, 3.29, 32.04], [-2.03, 4.43, 48.06], [-4.01, 3.28, 48.76], [-4.01, 2.14, 46.58], [-2.03, 0.73, 46.45], [-2.03, 4.85, 44.43], [-4.01, 3.45, 44.48], [-4.01, 2.12, 42.42], [-2.03, 0.73, 42.42], [-2.03, 4.87, 40.39], [-4.01, 3.48, 40.39], [-4.01, 2.12, 38.36], [-2.03, 0.73, 38.36], [-2.02, 4.86, 36.34], [-4.01, 3.45, 36.31], [-4.01, 2.15, 34.21], [-2.03, 0.74, 34.32], [-2.03, 4.46, 32.69], [-4.01, 3.28, 32.04]], "relaxed_positions_A": [[-11.11, 0.92, 7.24], [-12.7, 1.83, 8.8], [-11.11, 0.92, 10.36], [-12.7, 1.83, 13.41], [-11.11, 0.92, 14.96], [-12.7, 1.83, 16.52], [-11.11, 0.92, 19.61], [-12.7, 1.83, 21.16], [-11.11, 0.92, 22.72], [-12.7, 1.84, 25.77], [-11.11, 0.92, 27.32], [-12.7, 1.83, 28.88], [-12.7, 3.67, 7.24], [-14.29, 4.58, 8.8], [-12.7, 3.67, 10.36], [-14.29, 4.58, 13.41], [-12.7, 3.67, 14.96], [-14.29, 4.58, 16.52], [-12.7, 3.67, 19.61], [-14.29, 4.58, 21.16], [-12.7, 3.67, 22.72], [-14.29, 4.57, 25.78], [-12.7, 3.66, 27.33], [-14.28, 4.59, 28.89], [-7.94, 0.92, 7.24], [-9.53, 1.83, 8.8], [-7.94, 0.92, 10.36], [-9.52, 1.83, 13.41], [-7.94, 0.92, 14.96], [-9.52, 1.83, 16.52], [-7.94, 0.92, 19.61], [-9.52, 1.83, 21.16], [-7.94, 0.92, 22.72], [-9.53, 1.84, 25.77], [-7.94, 0.93, 27.32], [-9.53, 1.84, 28.88], [-9.53, 3.67, 7.24], [-11.11, 4.58, 8.8], [-9.53, 3.67, 10.36], [-11.11, 4.58, 13.41], [-9.52, 3.67, 14.96], [-11.11, 4.58, 16.52], [-9.52, 3.67, 19.61], [-11.11, 4.58, 21.16], [-9.52, 3.67, 22.72], [-11.11, 4.58, 25.77], [-9.52, 3.67, 27.33], [-11.1, 4.6, 28.88], [-4.76, 0.92, 7.24], [-6.35, 1.83, 8.8], [-4.76, 0.92, 10.36], [-6.35, 1.83, 13.41], [-4.76, 0.92, 14.96], [-6.35, 1.83, 16.52], [-4.76, 0.92, 19.61], [-6.35, 1.83, 21.16], [-4.76, 0.92, 22.72], [-6.35, 1.84, 25.77], [-4.76, 0.92, 27.32], [-6.35, 1.84, 28.88], [-6.35, 3.67, 7.24], [-7.94, 4.58, 8.8], [-6.35, 3.67, 10.36], [-7.94, 4.58, 13.41], [-6.35, 3.67, 14.96], [-7.94, 4.58, 16.52], [-6.35, 3.67, 19.61], [-7.94, 4.58, 21.16], [-6.35, 3.67, 22.72], [-7.94, 4.59, 25.77], [-6.35, 3.67, 27.33], [-7.94, 4.6, 28.87], [-1.59, 0.92, 7.24], [-3.18, 1.83, 8.8], [-1.59, 0.92, 10.36], [-3.17, 1.83, 13.41], [-1.59, 0.92, 14.96], [-3.17, 1.83, 16.52], [-1.59, 0.92, 19.61], [-3.17, 1.83, 21.16], [-1.59, 0.92, 22.72], [-3.17, 1.84, 25.77], [-1.59, 0.92, 27.32], [-3.17, 1.83, 28.88], [-3.18, 3.67, 7.24], [-4.76, 4.58, 8.8], [-3.18, 3.67, 10.36], [-4.76, 4.58, 13.41], [-3.17, 3.67, 14.96], [-4.76, 4.58, 16.52], [-3.17, 3.67, 19.61], [-4.76, 4.58, 21.16], [-3.17, 3.67, 22.72], [-4.76, 4.58, 25.77], [-3.18, 3.67, 27.33], [-4.77, 4.6, 28.88], [-14.29, 0.92, 7.24], [-0.0, 1.83, 8.8], [-14.29, 0.92, 10.36], [0.0, 1.83, 13.41], [-14.29, 0.92, 14.96], [0.0, 1.83, 16.52], [-14.29, 0.92, 19.61], [0.0, 1.83, 21.16], [-14.29, 0.92, 22.72], [-15.87, 1.83, 25.77], [-14.29, 0.91, 27.32], [-15.87, 1.82, 28.87], [-0.0, 3.67, 7.24], [-1.59, 4.58, 8.8], [-0.0, 3.67, 10.36], [-1.59, 4.58, 13.41], [0.0, 3.67, 14.96], [-1.59, 4.58, 16.52], [0.0, 3.67, 19.61], [-1.59, 4.58, 21.16], [0.0, 3.67, 22.72], [-1.59, 4.57, 25.78], [-15.87, 3.66, 27.34], [-1.59, 4.59, 28.89], [-6.0, 4.42, 48.09], [-7.98, 3.27, 48.78], [-7.98, 2.13, 46.61], [-6.0, 0.72, 46.48], [-5.99, 4.84, 44.45], [-7.98, 3.44, 44.5], [-7.98, 2.11, 42.45], [-5.99, 0.72, 42.45], [-5.99, 4.86, 40.41], [-7.98, 3.47, 40.41], [-7.98, 2.11, 38.38], [-5.99, 0.72, 38.38], [-5.99, 4.85, 36.37], [-7.98, 3.45, 36.33], [-7.98, 2.14, 34.23], [-5.99, 0.73, 34.33], [-6.0, 4.46, 32.71], [-7.98, 3.27, 32.04], [-9.97, 4.42, 48.09], [-11.95, 3.27, 48.78], [-11.95, 2.13, 46.61], [-9.96, 0.72, 46.48], [-9.96, 4.84, 44.45], [-11.95, 3.44, 44.5], [-11.95, 2.11, 42.45], [-9.96, 0.72, 42.45], [-9.96, 4.86, 40.41], [-11.95, 3.47, 40.41], [-11.95, 2.11, 38.38], [-9.96, 0.72, 38.38], [-9.96, 4.85, 36.37], [-11.95, 3.44, 36.33], [-11.95, 2.14, 34.23], [-9.96, 0.73, 34.33], [-9.96, 4.46, 32.7], [-11.94, 3.28, 32.05], [-13.93, 4.42, 48.09], [-0.04, 3.27, 48.78], [-0.04, 2.13, 46.61], [-13.93, 0.72, 46.48], [-13.93, 4.84, 44.45], [-0.04, 3.44, 44.5], [-0.04, 2.11, 42.45], [-13.93, 0.72, 42.45], [-13.93, 4.86, 40.41], [-0.04, 3.47, 40.41], [-0.04, 2.11, 38.38], [-13.93, 0.72, 38.38], [-13.93, 4.85, 36.36], [-0.04, 3.44, 36.33], [-0.04, 2.14, 34.23], [-13.93, 0.73, 34.33], [-13.93, 4.46, 32.7], [-0.04, 3.28, 32.06], [-2.03, 4.42, 48.09], [-4.01, 3.27, 48.78], [-4.01, 2.13, 46.61], [-2.03, 0.72, 46.48], [-2.02, 4.84, 44.45], [-4.01, 3.44, 44.5], [-4.01, 2.11, 42.45], [-2.03, 0.72, 42.45], [-2.03, 4.86, 40.41], [-4.01, 3.47, 40.41], [-4.01, 2.11, 38.38], [-2.03, 0.72, 38.38], [-2.02, 4.85, 36.36], [-4.01, 3.45, 36.33], [-4.01, 2.14, 34.23], [-2.03, 0.73, 34.33], [-2.03, 4.46, 32.7], [-4.01, 3.28, 32.05]], "largest_force_eV_per_A": 0.021}, "run_times": ["structure search with the learned potential PET-MAD and D3 (192 atoms): 265 s on 16 vCPUs (Intel Xeon).", "r²SCAN+rVV10 potentials and edges of a bulk crystal in our DFT code, 2 runs (2 to 6 atoms): 4 to 5 s each on 16 vCPUs (AMD EPYC, Intel Xeon).", "HSE06 band edges of a bulk crystal in our DFT code, 2 runs (2 to 6 atoms): 6 s each on 16 vCPUs (AMD EPYC).", "r²SCAN+rVV10 relaxation of a slab in our DFT code, 3 runs (72 to 192 atoms): 55 to 457 s each on 16 vCPUs (AMD EPYC).", "r²SCAN+rVV10 single point of a slab in our DFT code, 3 runs (72 to 192 atoms): 75 to 246 s each on 16 vCPUs (AMD EPYC, Intel Xeon)."]}